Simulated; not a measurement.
{"material": "P6₃/mmc Hf₂S(0001) on Pnma Li₃PO₄(100)", "family": "metals on semiconductors and insulators", "design": {"substrate": "Li3PO4", "film": "Hf2S", "fit": 1}, "method": "One abrupt interface between two stoichiometric slabs in vacuum, at 0 K, with the film strained to the substrate. Indices are on the axes of each space group's standard setting. Each crystal was relaxed beforehand in r²SCAN+rVV10 in VASP. The learned potential PET-MAD ranked its faces and endings, and with D3 chose the arrangement, and but for magnetic metals and some other magnets set the film's thinning and inner displacements and each slab's far face, which DFT holds as they are. r²SCAN+rVV10 in our DFT code (PAW, 480 eV, dipole correction) relaxed up to 6 Å on each side of the interface, and the same atoms of each slab alone, for up to three pairs of endings. The values are those of the pair with the highest work of separation less the cost of its two cuts, which is the potential's less what the bare slabs gain in DFT. Band edges are those of the unstrained bulk crystals in HSE06, plus any spin–orbit shift from r²SCAN in VASP, lined up by the atoms' potentials in each slab's middle, and followed to the interface along any field there.", "check_against_measurements": {"summary": "The barriers were compared with published measurements on 249 pairs, whatever face was measured and with a pair's two barriers related by its measured gap, and were 0.45 eV off for electrons and 0.53 for holes (root mean square), with the largest misses on wide gaps. Their differences between two substrates under one metal beat predicting none, though for electrons only narrowly without the gaps of over 5 eV, but those between two metals on one substrate didn't: they were 0.44 eV off against 0.38, though 70% of those measured at 0.2 eV or more had the right sign. The works were compared with those of 62 pairs, mostly from liquid drops on ceramics or glass and then raised by 28% (the median by which the solid metals' calculated surface energies exceed their liquids' measured surface tensions), and were 0.76 J/m² too high on average, most of all on nitrides, SiC and diamond, and their differences were worse than predicting none (1.04 against 0.54 J/m²). The dipole is unchecked. Where two metals' barriers were calculated to differ by 0.65 eV or more, the measured difference was typically a third of that, so a ranking of metals is the calculation's, and may not hold in real contacts. The 25 electron barriers that were calculated at 0.6 eV or less, with 1.5 eV or more for holes, were 0.5 eV too low on average. About a fifth of the library was added after this comparison: most of its magnets, ordered alloys and semimetals, every crystal of over 24 atoms, and those with Pr, Nd or a noble gas. Eleven electron barriers with those metals, seven of them Cr's, were then 0.77 eV off, or 0.43 without Cr on BN, which was 2.2 eV too low. Three more were stopped unfinished.", "properties": {"electron barrier": {"bar": "missed, with an error in a change of substrate of 0.63 eV, against a bar of 0.40 and 1.31 for predicting no change", "least_change_taken_as_resolved": "0.65 eV"}, "hole barrier": {"bar": "missed, with an error in a change of substrate of 0.80 eV, against a bar of 0.40 and 1.71 for predicting no change", "least_change_taken_as_resolved": "0.8 eV"}}, "failed": {"a barrier's change between two metals on one substrate": "an error of 0.44 eV, against a bar of 0.40 and 0.38 for predicting no change", "work of separation": "an error in a change of 1.04 J/m², against a bar of 0.45 and 0.54 for predicting no change"}}, "known_limit": "Against measurements of liquid metals on crystals with a gap, this method's works of separation did worse than predicting no change. They are those of ideal, clean faces, and can be many times the measured ones, above all on diamond, SiC and nitrides.", "warnings": ["Only those faces of Li₃PO₄ that have small cells were tried, so it may have one of lower energy.", "Nothing tests how far the two crystals would react in time, or whether this interface could be grown. Other faces, endings or oxygen contents can give very different values."], "substrate": {"formula": "Li3PO4", "space_group": "Pnma", "lattice_lengths_A": [10.405, 6.064, 4.876], "face": "(100)", "cells_in_the_ending": 1, "outer_planes_before_relaxing": "Li₂O₂, LiPO at 0.8 Å, O at 1.2 Å, LiO at 2.4 Å", "on_the_relaxed_bare_face": "each element's outermost atom lies at a depth of 0.0 Å for O, 0.1 Å for Li and 0.7 Å for P", "hse06_gap_eV": 7.96, "r2scan_rvv10_gap_without_spin_orbit_coupling_eV": 6.7, "spin_orbit_coupling_included": false, "bare_ionisation_energy_eV": 7.4, "bare_electron_affinity_eV": -0.57}, "film": {"formula": "Hf2S", "space_group": "P6_3/mmc", "lattice_lengths_A": [3.366, 3.366, 11.71], "face": "(0001)", "cells_in_the_ending": 1, "outer_planes_before_relaxing": "Hf, Hf at 2.3 Å", "on_the_relaxed_bare_face": "each element's outermost atom lies at a depth of 0.0 Å for Hf and 4.1 Å for S", "note": "The lattice lengths are the unstrained crystal's, and the bare levels the strained film's.", "bare_work_function_eV": 4.38}, "fit": "6 cells of Hf₂S(0001) on 2 of Li₃PO₄(100), with [1-100] along [010], in 59.1 Å² and 164 atoms; the film is strained by +4.0% and −3.4% in the plane and −0.2% along its normal", "values": {"electron_barrier_eV": 2.6, "hole_barrier_eV": 5.37, "work_of_separation_J_per_m2": 0.88, "shortest_distance_across_A": 2.3, "interface_dipole_eV": 2.34}, "standard_errors": {}, "definitions": {"electron_barrier_eV": "The substrate's conduction edge less the Fermi level.", "hole_barrier_eV": "The Fermi level less the substrate's valence edge.", "work_of_separation_J_per_m2": "The energy to part the interface into two relaxed slabs, with the film still strained.", "shortest_distance_across_A": "The shortest distance between an atom of the substrate and one of the film.", "interface_dipole_eV": "How far joining raises the film's levels against the substrate's, from where a common vacuum level puts them."}, "search": ["the learned potential PET-MAD, with D3's dispersion, relaxed 32 placings of 2 pairs of endings, and has a work of separation of 1.09 J/m² for this one", "Li₃PO₄ ends, before relaxing and in one cell of its face, in Li₂O₂, LiPO at 0.8 Å, O at 1.2 Å, LiO at 2.4 Å", "Hf₂S ends, before relaxing and in one cell of its face, in Hf, Hf at 2.3 Å"], "other_endings": ["in the same DFT with Hf₂S ending in S, Hf at 1.8 Å, which ranks 0.52 J/m² behind: electron barrier 6.43 eV, hole barrier 1.53 eV, dipole +0.10 eV and work of separation 0.32 J/m², with a bare work function of 5.97 eV for Hf₂S and S–O nearest across (its joined cell's furthest atom, of S, moved 0.20 Å)"], "bonding": "shortest distance across 2.30 Å (Hf–O, the film's atom first); contacts within 1.17 times their covalent radii and 0.7 Å of both atoms' shortest: Hf–O 6.8 per nm² at 2.30–2.66 Å, Hf–Li 6.8 per nm² at 2.86–2.90 Å", "structure": {"cell_A": [[0.0, 6.064, 0.0], [-9.752, 0.0, 0.0], [0.0, 0.0, 44.8]], "symbols": "Li Li O O O P Li O O Li P O O O Li Li Li Li O O O P Li O O Li P O O O Li Li Li Li O O O P Li O O Li P O O O Li Li Li Li O O O P Li O O Li P O O O Li Li Li Li O O O P Li O O Li P O O O Li Li Li Li O O O P Li O O Li P O O O Li Li Li Li O O O P Li O O Li P O O O Li Li Li Li O O O P Li O O Li P O O O Li Li S Hf Hf S Hf Hf S Hf Hf S Hf Hf S Hf Hf S Hf Hf S Hf Hf S Hf Hf S Hf Hf S Hf Hf S Hf Hf S Hf Hf", "substrate_atoms": 128, "positions_from_the_learned_potential_A": [[-0.87, 0.06, 6.9], [-0.88, 2.98, 6.9], [-3.87, 0.24, 6.82], [-3.88, 2.79, 6.82], [-1.82, 1.52, 7.52], [-3.37, 1.52, 7.52], [-3.83, 4.55, 7.61], [-1.02, 4.55, 7.9], [-3.85, 1.51, 8.99], [-1.0, 1.52, 9.27], [-1.52, 4.55, 9.37], [-3.06, 4.55, 9.38], [-1.0, 5.81, 10.09], [-1.0, 3.29, 10.09], [-3.92, 6.06, 10.15], [-3.92, 3.03, 10.15], [-1.48, 0.01, 11.92], [-1.48, 3.02, 11.92], [-3.44, 0.26, 11.99], [-3.44, 2.78, 11.99], [-0.62, 1.52, 12.71], [-3.95, 1.52, 12.72], [-3.43, 4.55, 12.84], [-1.43, 4.55, 13.1], [-3.44, 1.52, 14.17], [-1.45, 1.52, 14.43], [-0.93, 4.55, 14.55], [-4.26, 4.55, 14.56], [-1.43, 5.81, 15.28], [-1.43, 3.29, 15.28], [-3.39, 6.06, 15.35], [-3.39, 3.04, 15.35], [-0.95, 0.01, 17.12], [-0.95, 3.02, 17.12], [-3.87, 0.26, 17.19], [-3.87, 2.78, 17.19], [-1.82, 1.52, 17.91], [-3.36, 1.52, 17.92], [-3.89, 4.55, 18.04], [-1.01, 4.55, 18.3], [-3.87, 1.52, 19.37], [-0.99, 1.52, 19.63], [-1.51, 4.55, 19.75], [-3.05, 4.55, 19.77], [-1.0, 5.81, 20.49], [-1.0, 3.29, 20.49], [-3.92, 6.06, 20.55], [-3.92, 3.04, 20.55], [-1.48, 6.05, 22.31], [-1.44, 2.99, 22.31], [-3.46, 0.22, 22.39], [-3.41, 2.75, 22.36], [-0.59, 1.47, 23.19], [-3.92, 1.51, 23.09], [-3.44, 4.5, 23.19], [-1.51, 4.5, 23.64], [-3.34, 1.49, 24.52], [-1.38, 1.38, 24.95], [-0.94, 4.56, 25.05], [-4.29, 4.33, 24.93], [-1.68, 5.66, 25.87], [-1.15, 3.2, 25.8], [-3.69, 0.02, 25.61], [-3.15, 2.98, 25.61], [-5.75, 0.06, 6.9], [-5.75, 2.98, 6.9], [-8.75, 0.24, 6.82], [-8.75, 2.79, 6.82], [-6.69, 1.52, 7.52], [-8.25, 1.52, 7.52], [-8.7, 4.55, 7.61], [-5.9, 4.55, 7.9], [-8.73, 1.51, 8.99], [-5.87, 1.52, 9.27], [-6.39, 4.55, 9.37], [-7.93, 4.55, 9.38], [-5.88, 5.81, 10.09], [-5.87, 3.29, 10.09], [-8.79, 6.06, 10.15], [-8.79, 3.03, 10.15], [-6.36, 0.01, 11.92], [-6.36, 3.02, 11.92], [-8.32, 0.26, 11.99], [-8.32, 2.78, 11.99], [-5.49, 1.52, 12.71], [-8.82, 1.52, 12.72], [-8.3, 4.55, 12.84], [-6.31, 4.55, 13.1], [-8.32, 1.52, 14.17], [-6.32, 1.52, 14.43], [-5.8, 4.55, 14.55], [-9.14, 4.55, 14.56], [-6.31, 5.81, 15.28], [-6.31, 3.29, 15.28], [-8.27, 6.06, 15.35], [-8.27, 3.04, 15.35], [-5.83, 0.01, 17.12], [-5.83, 3.02, 17.12], [-8.75, 0.26, 17.19], [-8.75, 2.78, 17.19], [-6.7, 1.52, 17.91], [-8.24, 1.52, 17.92], [-8.76, 4.55, 18.04], [-5.88, 4.55, 18.3], [-8.75, 1.52, 19.37], [-5.87, 1.52, 19.63], [-6.39, 4.55, 19.75], [-7.93, 4.55, 19.77], [-5.88, 5.81, 20.49], [-5.88, 3.29, 20.49], [-8.8, 6.06, 20.55], [-8.8, 3.04, 20.55], [-6.33, 0.03, 22.31], [-6.37, 3.04, 22.31], [-8.28, 0.29, 22.36], [-8.37, 2.83, 22.39], [-5.46, 1.55, 23.17], [-8.8, 1.53, 23.1], [-8.34, 4.61, 23.21], [-6.41, 4.57, 23.62], [-8.2, 1.56, 24.52], [-6.25, 1.63, 24.92], [-5.81, 4.5, 25.03], [-9.17, 4.8, 24.98], [-6.04, 5.85, 25.79], [-6.49, 3.38, 25.85], [-8.03, 0.12, 25.66], [-8.48, 3.06, 25.61], [-8.96, 4.0, 37.98], [-8.95, 5.96, 36.45], [-0.83, 4.9, 34.05], [-8.95, 3.86, 32.3], [-0.84, 4.88, 30.48], [-8.98, 0.15, 28.33], [-2.46, 4.0, 37.98], [-2.45, 5.96, 36.45], [-4.08, 4.9, 34.05], [-2.46, 3.85, 32.26], [-4.08, 4.91, 30.42], [-2.33, 0.06, 28.12], [-0.83, 0.97, 37.98], [-0.83, 2.93, 36.45], [-2.45, 1.87, 34.05], [-0.82, 0.78, 32.3], [-2.4, 1.84, 30.58], [-0.85, 2.79, 28.08], [-5.71, 4.0, 37.98], [-5.7, 5.96, 36.45], [-7.33, 4.9, 34.05], [-5.69, 3.84, 32.26], [-7.31, 4.89, 30.49], [-5.8, 0.08, 28.03], [-4.08, 0.97, 37.98], [-4.08, 2.93, 36.45], [-5.7, 1.87, 34.05], [-4.07, 0.77, 32.27], [-5.74, 1.84, 30.57], [-4.08, 2.62, 28.34], [-7.33, 0.97, 37.98], [-7.33, 2.93, 36.45], [-8.95, 1.87, 34.05], [-7.33, 0.79, 32.3], [-8.96, 1.93, 30.6], [-7.29, 2.79, 28.2]], "relaxed_positions_A": [[-0.87, 0.06, 6.9], [-0.88, 2.98, 6.9], [-3.87, 0.24, 6.82], [-3.88, 2.79, 6.82], [-1.82, 1.52, 7.52], [-3.37, 1.52, 7.52], [-3.83, 4.55, 7.61], [-1.02, 4.55, 7.9], [-3.85, 1.51, 8.99], [-1.0, 1.52, 9.27], [-1.52, 4.55, 9.37], [-3.06, 4.55, 9.38], [-1.0, 5.81, 10.09], [-1.0, 3.29, 10.09], [-3.92, 6.06, 10.15], [-3.92, 3.03, 10.15], [-1.48, 0.01, 11.92], [-1.48, 3.02, 11.92], [-3.44, 0.26, 11.99], [-3.44, 2.78, 11.99], [-0.62, 1.52, 12.71], [-3.95, 1.52, 12.72], [-3.43, 4.55, 12.84], [-1.43, 4.55, 13.1], [-3.44, 1.52, 14.17], [-1.45, 1.52, 14.43], [-0.93, 4.55, 14.55], [-4.26, 4.55, 14.56], [-1.43, 5.81, 15.28], [-1.43, 3.29, 15.28], [-3.39, 6.06, 15.35], [-3.39, 3.04, 15.35], [-0.95, 0.01, 17.12], [-0.95, 3.02, 17.12], [-3.87, 0.26, 17.19], [-3.87, 2.78, 17.19], [-1.82, 1.52, 17.91], [-3.36, 1.52, 17.92], [-3.89, 4.55, 18.04], [-1.01, 4.55, 18.3], [-3.87, 1.52, 19.37], [-0.99, 1.52, 19.63], [-1.51, 4.55, 19.75], [-3.05, 4.55, 19.77], [-1.0, 5.81, 20.49], [-1.0, 3.29, 20.49], [-3.92, 6.06, 20.55], [-3.92, 3.04, 20.55], [-1.48, 6.05, 22.37], [-1.44, 3.0, 22.37], [-3.46, 0.23, 22.37], [-3.41, 2.76, 22.34], [-0.58, 1.48, 23.19], [-3.91, 1.52, 23.1], [-3.43, 4.51, 23.23], [-1.51, 4.51, 23.62], [-3.32, 1.52, 24.51], [-1.36, 1.41, 25.01], [-0.93, 4.58, 25.04], [-4.25, 4.36, 24.94], [-1.66, 5.67, 25.86], [-1.14, 3.22, 25.78], [-3.65, 0.05, 25.65], [-3.14, 2.99, 25.69], [-5.75, 0.06, 6.9], [-5.75, 2.98, 6.9], [-8.75, 0.24, 6.82], [-8.75, 2.79, 6.82], [-6.69, 1.52, 7.52], [-8.25, 1.52, 7.52], [-8.7, 4.55, 7.61], [-5.9, 4.55, 7.9], [-8.73, 1.51, 8.99], [-5.87, 1.52, 9.27], [-6.39, 4.55, 9.37], [-7.93, 4.55, 9.38], [-5.88, 5.81, 10.09], [-5.87, 3.29, 10.09], [-8.79, 6.06, 10.15], [-8.79, 3.03, 10.15], [-6.36, 0.01, 11.92], [-6.36, 3.02, 11.92], [-8.32, 0.26, 11.99], [-8.32, 2.78, 11.99], [-5.49, 1.52, 12.71], [-8.82, 1.52, 12.72], [-8.3, 4.55, 12.84], [-6.31, 4.55, 13.1], [-8.32, 1.52, 14.17], [-6.32, 1.52, 14.43], [-5.8, 4.55, 14.55], [-9.14, 4.55, 14.56], [-6.31, 5.81, 15.28], [-6.31, 3.29, 15.28], [-8.27, 6.06, 15.35], [-8.27, 3.04, 15.35], [-5.83, 0.01, 17.12], [-5.83, 3.02, 17.12], [-8.75, 0.26, 17.19], [-8.75, 2.78, 17.19], [-6.7, 1.52, 17.91], [-8.24, 1.52, 17.92], [-8.76, 4.55, 18.04], [-5.88, 4.55, 18.3], [-8.75, 1.52, 19.37], [-5.87, 1.52, 19.63], [-6.39, 4.55, 19.75], [-7.93, 4.55, 19.77], [-5.88, 5.81, 20.49], [-5.88, 3.29, 20.49], [-8.8, 6.06, 20.55], [-8.8, 3.04, 20.55], [-6.32, 0.03, 22.37], [-6.37, 3.05, 22.37], [-8.27, 0.3, 22.35], [-8.36, 2.83, 22.37], [-5.46, 1.56, 23.17], [-8.79, 1.54, 23.11], [-8.31, 4.62, 23.24], [-6.37, 4.57, 23.63], [-8.19, 1.57, 24.52], [-6.24, 1.61, 24.98], [-5.78, 4.49, 25.05], [-9.17, 4.82, 24.93], [-6.06, 5.84, 25.81], [-6.41, 3.34, 25.85], [-8.08, 0.12, 25.71], [-8.45, 3.11, 25.65], [-8.91, 3.93, 38.05], [-8.91, 5.89, 36.52], [-0.78, 4.83, 34.11], [-8.91, 3.78, 32.38], [-0.8, 4.79, 30.58], [-8.89, -0.04, 28.45], [-2.41, 3.93, 38.05], [-2.41, 5.89, 36.52], [-4.03, 4.83, 34.11], [-2.43, 3.78, 32.33], [-4.02, 4.85, 30.46], [-2.18, 0.03, 28.13], [-0.79, 0.9, 38.05], [-0.78, 2.86, 36.52], [-2.41, 1.79, 34.11], [-0.78, 0.71, 32.39], [-2.36, 1.76, 30.66], [-0.86, 2.84, 28.12], [-5.66, 3.93, 38.05], [-5.66, 5.89, 36.52], [-7.28, 4.83, 34.11], [-5.63, 3.78, 32.34], [-7.24, 4.83, 30.62], [-5.85, 0.02, 28.08], [-4.04, 0.9, 38.05], [-4.03, 2.86, 36.52], [-5.66, 1.79, 34.11], [-4.04, 0.7, 32.34], [-5.71, 1.76, 30.63], [-4.02, 2.5, 28.41], [-7.29, 0.9, 38.05], [-7.28, 2.86, 36.52], [-8.91, 1.79, 34.11], [-7.29, 0.72, 32.38], [-8.94, 1.85, 30.67], [-7.33, 2.87, 28.3]], "largest_force_eV_per_A": 0.069}, "run_times": ["structure search with the learned potential PET-MAD and D3 (164 atoms): 456 s on 16 vCPUs (AMD EPYC).", "r²SCAN+rVV10 potentials and edges of a bulk crystal in our DFT code (32 atoms): 7 s on 16 vCPUs (AMD EPYC).", "HSE06 band edges of a bulk crystal in our DFT code (32 atoms): 6 s on 60 vCPUs (AMD EPYC).", "r²SCAN+rVV10 relaxation of a slab in our DFT code, 5 runs (36 to 164 atoms): 54 to 729 s each on 16 vCPUs (AMD EPYC, Intel Xeon).", "r²SCAN+rVV10 single point of a slab in our DFT code, 5 runs (36 to 164 atoms): 48 to 334 s each on 16 vCPUs (AMD EPYC, Intel Xeon)."]}